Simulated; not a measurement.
{"subject": "Diffusion of H as an interstitial along the coincidence interface of Si-terminated CoSi2(111) with N-terminated wurtzite AlN(000-1)", "series": ["Interstitials diffusing along the coincidence interface of Si-terminated CoSi2(111) with N-terminated wurtzite AlN(000-1), in which the moving element changes", "Diffusion of H as an interstitial along interfaces of CoSi2 (fluorite), in which the liner or cap changes"], "method": "Plane-wave PAW r²SCAN, at a cutoff of 510 eV, with no spin–orbit coupling, zero-point energy, tunnelling or entropy. The periodic cell has 212 sites and one defect, 11.3 Å from its images. Its size is fixed, as are the atoms at its second interface, 12.4 Å away through the CoSi2 and 10.2 Å on the other side. The perfect crystal's cell has 96 sites, and meshes that are about as dense. A learned potential proposed the defect's forms and the hops between them, some of several atoms at once, from 4.5 Å into the CoSi2, where heights are negative, to 1.0 Å beyond the interface. The guest wasn't tried on the sites of the AlN or inside that, where it may lie lower. An optimiser of ours then relaxed on r²SCAN's forces the forms that might be lowest, and the forms and saddles of the lowest routes, aiming at 0.03 eV/Å, on 4 k-points and with a Gaussian smearing of 0.25 eV. Those runs had no spin. Hops in which atoms pass from site to site in a ring round the cell, or that take an antisite about half its width from the rest of the defect, were left out. Each relaxed hop was traced from end to end, in steps that move no atom by more than about 0.7 Å, so a short one may have no points but its ends and its top. No frequencies were calculated. Each energy is a single point on 25 k-points, with a search for lower electronic states, extrapolated from a smearing of 0.15 eV. There the program solves a few k-points and interpolates to the rest, and the search's trials take a coarser mesh. The other methods are such single points on r²SCAN's deciding structures, on 25 k-points, scaled to their own volume of CoSi2: PBEsol (480 eV, lengths × 0.9993) and RPBE (480 eV, lengths × 1.0144). Lengths, charges and moments are r²SCAN's. A route is a chain of hops that carries H on without end, at least partly along the named direction, and its migration barrier is its highest point over that defect's lowest form. Each migration barrier counts from the lowest state in its own cell, so where the interface binds the mover it can have a higher one than the crystal and still carry more.", "known_errors": "In random cases without a gap, a second search, twice as hard and on another potential, changed the easiest direction's value by 0.03 eV on average (2% of the mean value), and by over 0.1 eV in 4 of 32, and the other direction's by 0.02 eV on average (1% of the mean value), and by over 0.1 eV in 3 of 32. In tests, mostly of metals' grain boundaries, a new search in a cell of about twice the area changed the easiest direction's value by 0.15 eV on average (8% of the mean value), and by over 0.1 eV in 7 of 12, and the other direction's by 0.13 eV on average (6% of the mean value), and by over 0.1 eV in 3 of 11. One ordered boundary or interface at 0 K isn't a real one, which is more disordered and has many routes. ", "lab_check": "This sort missed its lab check, of activation energies along wires' interfaces. Differences between liners or caps were off by 0.39 eV, or 128% of their measured size. Real liners and caps are often amorphous, and ours are crystals.", "clean_interface": {"method": "r²SCAN", "surface_cells_of_wire_and_partner": [9, 13], "angle_between_their_shortest_lattice_vectors_deg": 13.9, "wire_strain_percent": 0, "partner_principal_strains_percent": [0.7, 0.7], "wire_thickness_A": 12.4, "partner_thickness_A": 10.2, "wire_atoms_in_a_full_layer": 27, "wire_atoms_added_at_the_interface": 0, "wires_outer_layers": [{"atoms": 27, "spacing_from_the_partners_first_layer_A": 2.49}], "pairs_across_the_interface": {"Co-Al": {"shortest_A": 2.85, "within_2.96_A": {"pairs_per_nm2": 0.9, "mean_A": 2.85}}, "Co-N": {"shortest_A": 2.1, "within_2.36_A": {"pairs_per_nm2": 2.7, "mean_A": 2.16}}, "Si-Al": {"shortest_A": 2.71, "within_2.78_A": {"pairs_per_nm2": 5.4, "mean_A": 2.74}}, "Si-N": {"shortest_A": 1.81, "within_2.18_A": {"pairs_per_nm2": 9.1, "mean_A": 1.85}}}, "a_layer_of_the_wire": "It has 3 planes, over which its values are means. The outermost plane is 1.77 Å from the partner's first layer.", "work_of_separation_J_m2": 3.28, "work_of_adhesion_against_a_perfect_face_J_m2": 3.28, "work_of_parting_one_layer_within_the_wire_J_m2": 2.78, "found_by": "learned potentials' searches over translations and the number of the wire's formula units, with the lowest forms relaxed in r²SCAN. The orientation and termination were chosen, and the interface was kept sharp."}, "doubts": ["Some of these results are doubtful; see the notes after them."], "in_the_perfect_crystal": [{"defect": "H as an interstitial", "searched": {"PET-MAD": {"starts": 19, "forms": 1, "paths": 6}, "r²SCAN": {"forms": 1, "paths": 1, "further_tops_looked_at": 1}}, "forms": [{"form": "A", "H": {"neighbours_A": {"Co": [1.45], "Si": [1.99, 1.99, 2.0, 2.0]}, "next_atom_beyond_those_A": 2.88, "Voronoi_volume_A3": 8.7, "Bader_charge_e": -0.3}, "over_the_lowest_form_eV": {"r²SCAN": 0.0}}], "main_hops": [{"hop": 1, "between_forms": ["A", "A"], "atoms_that_move_A": [["H", 2.69]], "H_at_the_top": {"neighbours_A": {"Si": [1.63, 1.63], "Co": [1.69, 1.83]}, "next_atom_beyond_those_A": 2.85, "Voronoi_volume_A3": 9.1, "Bader_charge_e": -0.67}, "top_over_its_two_ends_eV": {"r²SCAN": [0.2, 0.2]}, "top_over_the_lowest_form_eV": {"r²SCAN": 0.2}}], "lowest_route_in_any_direction": {"hops_in_a_repeat": 2, "repeat_A": 3.76, "highest_hop": 1, "migration_barrier_eV": {"r²SCAN": 0.2, "PBEsol": 0.3, "RPBE": 0.21}}}], "at_the_interface": [{"defect": "H as an interstitial", "searched": {"PET-MAD": {"starts": 224, "forms": 78, "paths": 591}, "r²SCAN": {"forms": 22, "paths": 16, "further_tops_looked_at": 48}}, "forms": [{"form": "A", "H": {"height_A": -0.01, "neighbours_A": {"N": [1.03]}, "next_atom_beyond_those_A": 2.33, "Voronoi_volume_A3": 11.8, "Bader_charge_e": 0.37, "moment_muB": -0.0}, "atoms_between_sites": ["H", "Si"], "host_atoms_well_off_their_sites": 1, "over_the_lowest_form_eV": {"r²SCAN": 0.0}}, {"form": "B", "H": {"height_A": -1.12, "neighbours_A": {"Co": [1.58, 2.04], "Si": [1.77, 1.81]}, "next_atom_beyond_those_A": 2.43, "Voronoi_volume_A3": 9.2, "Bader_charge_e": -0.43, "moment_muB": -0.0}, "over_the_lowest_form_eV": {"r²SCAN": 0.75}}, {"form": "C", "H": {"height_A": -2.24, "neighbours_A": {"Co": [1.51], "Si": [1.71]}, "next_atom_beyond_those_A": 2.24, "Voronoi_volume_A3": 10.8, "Bader_charge_e": -0.44, "moment_muB": 0.0}, "over_the_lowest_form_eV": {"r²SCAN": 0.76}}, {"form": "D", "H": {"height_A": -0.7, "neighbours_A": {"Co": [1.47], "Si": [1.75]}, "next_atom_beyond_those_A": 2.08, "Voronoi_volume_A3": 8.8, "Bader_charge_e": -0.52, "moment_muB": -0.0}, "over_the_lowest_form_eV": {"r²SCAN": 0.8}}, {"form": "E", "H": {"height_A": -1.26, "neighbours_A": {"Co": [1.48]}, "next_atom_beyond_those_A": 2.26, "Voronoi_volume_A3": 11.1, "Bader_charge_e": -0.17}, "atoms_between_sites": ["Co", "H", "Si"], "host_atoms_well_off_their_sites": 1, "over_the_lowest_form_eV": {"r²SCAN": 0.81}}, {"form": "F", "H": {"height_A": -1.07, "neighbours_A": {"Co": [1.58, 1.67], "Si": [1.87, 1.88]}, "next_atom_beyond_those_A": 2.44, "Voronoi_volume_A3": 8.6, "Bader_charge_e": -0.33, "moment_muB": -0.0}, "atoms_between_sites": ["Co", "H"], "over_the_lowest_form_eV": {"r²SCAN": 0.94}}, {"form": "G", "H": {"height_A": -1.1, "neighbours_A": {"Co": [1.58], "Si": [1.67, 1.91]}, "next_atom_beyond_those_A": 2.21, "Voronoi_volume_A3": 9.3, "Bader_charge_e": -0.52, "moment_muB": -0.0}, "over_the_lowest_form_eV": {"r²SCAN": 0.98}}, {"form": "H", "H": {"height_A": -1.01, "neighbours_A": {"Co": [1.6, 1.66], "Si": [1.8, 2.07]}, "next_atom_beyond_those_A": 2.5, "Voronoi_volume_A3": 8.6, "Bader_charge_e": -0.36, "moment_muB": -0.0}, "atoms_between_sites": ["Co", "H"], "host_atoms_well_off_their_sites": 1, "over_the_lowest_form_eV": {"r²SCAN": 1.04}}], "main_hops": [{"hop": 1, "between_forms": ["E", "F"], "atoms_that_move_A": [["H", 2.89]], "H_at_the_top": {"height_A": -2.15, "neighbours_A": {"Co": [1.47]}, "next_atom_beyond_those_A": 1.84, "Voronoi_volume_A3": 8.6, "Bader_charge_e": -0.26, "moment_muB": -0.0}, "top_over_its_two_ends_eV": {"r²SCAN": [0.35, 0.22]}, "top_over_the_lowest_form_eV": {"r²SCAN": 1.16}}, {"hop": 2, "between_forms": ["B", "C"], "atoms_that_move_A": [["H", 2.67]], "H_at_the_top": {"height_A": -2.09, "neighbours_A": {"Co": [1.47], "Si": [1.74]}, "next_atom_beyond_those_A": 2.0, "Voronoi_volume_A3": 9.0, "Bader_charge_e": -0.41, "moment_muB": -0.0}, "top_over_its_two_ends_eV": {"r²SCAN": [0.42, 0.41]}, "top_over_the_lowest_form_eV": {"r²SCAN": 1.17}}, {"hop": 3, "between_forms": ["H", "D"], "atoms_that_move_A": [["H", 1.79], ["Co", 0.84]], "H_at_the_top": {"height_A": -0.96, "neighbours_A": {"Co": [1.51], "Si": [1.67]}, "next_atom_beyond_those_A": 2.06, "Voronoi_volume_A3": 8.7, "Bader_charge_e": -0.5, "moment_muB": -0.0}, "top_over_its_two_ends_eV": {"r²SCAN": [0.17, 0.4]}, "top_over_the_lowest_form_eV": {"r²SCAN": 1.2}}, {"hop": 4, "between_forms": ["G", "C"], "atoms_that_move_A": [["H", 2.5]], "H_at_the_top": {"height_A": -1.91, "neighbours_A": {"Co": [1.49]}, "next_atom_beyond_those_A": 1.93, "Voronoi_volume_A3": 9.9, "Bader_charge_e": -0.35, "moment_muB": -0.0}, "top_over_its_two_ends_eV": {"r²SCAN": [0.23, 0.45]}, "top_over_the_lowest_form_eV": {"r²SCAN": 1.21}}], "lowest_route_along_[-101]": {"hops_in_a_repeat": 10, "repeat_A": {"[-101]": 5.64, "[1-21]": 9.76}, "highest_hop": 4, "migration_barrier_eV": {"r²SCAN": 1.21, "PBEsol": 1.19, "RPBE": 1.28}}, "lowest_route_along_[1-21]": {"hops_in_a_repeat": 10, "repeat_A": {"[-101]": 5.64, "[1-21]": 9.76}, "highest_hop": 4, "migration_barrier_eV": {"r²SCAN": 1.21, "PBEsol": 1.19, "RPBE": 1.28}}}], "result": {"in the perfect crystal": {"migration_barrier_eV": {"r²SCAN": 0.2, "PBEsol": 0.3, "RPBE": 0.21}}, "along [-101]": {"migration_barrier_eV": {"r²SCAN": 1.21, "PBEsol": 1.19, "RPBE": 1.28}}, "along [1-21]": {"migration_barrier_eV": {"r²SCAN": 1.21, "PBEsol": 1.19, "RPBE": 1.28}}, "segregation_energy_eV_negative_if_bound": {"r²SCAN": -1.24, "PBEsol": -1.05, "RPBE": -1.29}, "easiest_top_over_the_lowest_state_in_the_perfect_crystal_eV": {"r²SCAN": -0.03, "PBEsol": 0.14, "RPBE": -0.01}, "easiest_direction_less_the_perfect_crystal_eV": {"r²SCAN": 1.01, "PBEsol": 0.88, "RPBE": 1.07}, "agreement": "The methods agree on the sign. In r²SCAN, PBEsol and RPBE the migration barrier is higher along the interface. They span 0.19 eV, or 18% of the largest.", "with_the_segregation_energy_counted": {"about": "That difference plus the segregation energy is the change in the activation energy of the flux that this defect carries, while it's dilute and in equilibrium with the perfect crystal. A strongly bound one soon fills its sites, and then gains less. Another defect may carry more.", "easiest_direction_less_the_perfect_crystal_eV": {"r²SCAN": -0.23, "PBEsol": -0.17, "RPBE": -0.22}, "agreement": "The methods agree on the sign. In r²SCAN, PBEsol and RPBE that flux has a lower activation energy along the interface. They span 0.06 eV, or 26% of the largest."}, "log10_rates": {"about": "The common logarithm of (kT/h) exp(−E/kT), per second, with that migration barrier as E. The prefactor is assumed, and entropies and correlation are left out, so it may be off by a few powers of ten. It's for a defect that is already there.", "at_100_C": {"easiest direction": {"r²SCAN": -3.5, "PBEsol": -3.2, "RPBE": -4.4, "spread": 1.2}, "perfect crystal": {"r²SCAN": 10.2, "PBEsol": 8.8, "RPBE": 10.1, "spread": 1.4}}, "at_400_C": {"easiest direction": {"r²SCAN": 4.1, "PBEsol": 4.2, "RPBE": 3.6, "spread": 0.6}, "perfect crystal": {"r²SCAN": 11.6, "PBEsol": 10.9, "RPBE": 11.6, "spread": 0.7}}}}, "structures": {"of": "H as an interstitial, at the interface, relaxed in r²SCAN", "cell_A": [[11.2757, 0.0, 0.0], [-5.6379, 9.765, 0.0], [-1.1469, 0.1713, 22.6088]], "interface_at_z_A": 11.3, "symbols": "Si Si Si Si Si Si Si Si Si Co Co Co Co Co Co Co Co Co Si Si Si Si Si Si Si Si Si N N N N N N N N N N N N N Al Al Al Al Al Al Al Al Al Al Al Al Al Si Si Si Si Si Si Si Si Si Co Co Co Co Co Co Co Co Co Si Si Si Si Si Si Si Si Si Si Si Si Si Si Si Si Si Si Co Co Co Co Co Co Co Co Co Si Si Si Si Si Si Si Si Si Si Si Si Si Si Si Si Si Si Co Co Co Co Co Co Co Co Co Si Si Si Si Si Si Si Si Si N N N N N N N N N N N N N Al Al Al Al Al Al Al Al Al Al Al Al Al N N N N N N N N N N N N N Al Al Al Al Al Al Al Al Al Al Al Al Al N N N N N N N N N N N N N Al Al Al Al Al Al Al Al Al Al Al Al Al H", "lowest_form_A": [[-1.66, 1.29, 22.55], [-3.59, 4.56, 22.59], [-5.46, 7.83, 22.55], [2.06, 1.28, 22.57], [0.18, 4.5, 22.49], [-1.71, 7.85, 22.47], [5.85, 1.31, 22.58], [3.94, 4.51, 22.59], [2.11, 7.81, 22.47], [3.28, 9.76, 0.37], [6.97, 3.29, 0.58], [5.11, 6.55, 0.4], [1.34, 0.04, 0.41], [-0.55, 3.27, 0.43], [-2.42, 6.64, 0.38], [5.09, 0.06, 0.42], [3.14, 3.25, 0.44], [0.19, 6.72, 22.59], [8.86, 2.17, 1.31], [6.99, 5.48, 1.27], [5.12, 8.71, 1.32], [1.3, 2.18, 1.35], [-0.53, 5.49, 1.17], [-2.42, 8.76, 1.32], [5.07, 2.21, 1.34], [3.2, 5.46, 1.18], [1.36, 8.71, 1.2], [-2.8, 5.92, 19.61], [-0.65, 3.71, 19.62], [0.18, 6.71, 19.48], [1.49, 1.47, 19.69], [2.35, 4.53, 19.62], [3.19, 7.51, 19.62], [-2.01, 8.93, 19.64], [4.49, 2.23, 19.63], [5.42, 5.24, 19.62], [-5.02, 8.21, 19.68], [0.99, 9.7, 19.61], [7.56, 2.94, 19.61], [9.72, 0.72, 19.68], [-3.3, 7.63, 20.3], [-1.04, 5.48, 20.21], [-0.27, 8.39, 20.2], [1.12, 3.25, 20.29], [1.86, 6.28, 20.2], [2.72, 9.28, 20.29], [3.26, 0.92, 20.27], [4.09, 4.0, 20.19], [4.89, 6.96, 20.27], [0.18, 0.21, 20.4], [6.23, 1.71, 20.18], [7.14, 4.7, 20.18], [-1.97, 2.52, 20.27], [1.34, 0.03, 2.79], [-0.54, 3.27, 2.77], [-2.42, 6.57, 2.75], [5.09, 0.04, 2.77], [3.2, 3.26, 2.8], [1.35, 6.55, 2.72], [8.87, 0.02, 2.75], [6.97, 3.26, 2.85], [5.1, 6.55, 2.75], [5.09, 8.72, 3.58], [8.88, 2.16, 3.58], [6.97, 5.46, 3.5], [-2.42, 8.74, 3.6], [1.32, 2.17, 3.63], [-0.51, 5.47, 3.44], [1.34, 8.71, 3.47], [5.07, 2.16, 3.64], [3.2, 5.46, 3.44], [-0.54, 1.09, 4.44], [-2.4, 4.38, 4.2], [-4.31, 7.63, 4.3], [3.18, 1.1, 4.47], [1.34, 4.37, 4.31], [-0.54, 7.63, 4.3], [6.99, 1.09, 4.37], [5.08, 4.38, 4.27], [3.2, 7.62, 4.31], [-2.45, 8.74, 5.89], [1.32, 2.17, 5.89], [-0.49, 5.49, 5.74], [1.34, 8.7, 5.79], [5.08, 2.15, 5.9], [3.2, 5.46, 5.73], [5.06, 8.74, 5.88], [8.89, 2.14, 5.84], [6.97, 5.47, 5.75], [-4.32, 7.61, 6.6], [-0.57, 1.09, 6.95], [-2.39, 4.4, 6.46], [-0.52, 7.64, 6.63], [3.08, 1.08, 7.0], [1.37, 4.4, 6.64], [3.17, 7.58, 6.6], [7.05, 1.08, 6.78], [5.09, 4.38, 6.59], [-4.4, 9.55, 7.62], [-0.54, 3.36, 7.13], [-2.43, 6.53, 7.15], [-0.53, 9.8, 7.29], [3.23, 3.31, 7.27], [1.31, 6.49, 7.45], [3.2, 9.6, 7.54], [7.04, 3.31, 7.08], [5.06, 6.54, 7.14], [-0.63, 7.29, 8.9], [3.0, 0.67, 10.59], [1.46, 4.24, 8.97], [3.22, 7.19, 8.85], [6.96, 0.49, 9.0], [5.3, 3.71, 8.75], [-4.47, 7.29, 8.9], [-0.87, 0.59, 9.27], [-2.33, 4.08, 8.74], [-2.51, 6.19, 9.36], [-4.72, 9.35, 10.08], [-0.39, 2.95, 9.28], [1.42, 6.34, 10.08], [-0.92, 9.56, 9.46], [3.6, 2.38, 9.33], [5.06, 5.85, 9.24], [2.89, 9.02, 10.14], [7.22, 2.71, 9.23], [-2.84, 8.08, 10.46], [1.47, 1.65, 9.12], [-0.67, 5.18, 10.29], [0.64, 8.43, 10.54], [5.55, 1.78, 10.36], [3.62, 4.41, 10.33], [4.94, 7.72, 10.47], [9.04, 2.17, 10.36], [7.03, 4.87, 10.17], [-3.1, 7.76, 12.24], [-1.04, 5.37, 12.11], [-0.08, 8.48, 12.23], [1.05, 3.18, 12.32], [1.91, 6.24, 12.2], [2.78, 9.27, 12.24], [3.18, 0.94, 12.35], [3.96, 4.11, 12.13], [4.97, 7.14, 12.19], [0.24, 0.21, 12.22], [6.05, 1.76, 12.14], [7.07, 4.78, 12.04], [9.2, 2.41, 12.14], [-2.8, 5.95, 12.64], [-0.73, 3.63, 12.76], [0.23, 6.69, 12.76], [1.44, 1.42, 12.87], [2.27, 4.55, 12.82], [3.16, 7.52, 12.74], [-1.84, 9.0, 12.85], [4.38, 2.33, 12.79], [5.34, 5.34, 12.66], [-4.92, 8.3, 12.78], [1.11, 9.82, 12.81], [7.45, 2.99, 12.64], [9.77, 0.64, 12.72], [-2.85, 5.95, 14.57], [-0.71, 3.69, 14.64], [0.16, 6.72, 14.66], [1.48, 1.47, 14.74], [2.32, 4.48, 14.69], [3.22, 7.49, 14.66], [-1.95, 8.99, 14.71], [4.48, 2.27, 14.67], [5.37, 5.25, 14.58], [-4.98, 8.23, 14.67], [1.05, 9.78, 14.69], [7.52, 2.98, 14.57], [9.74, 0.72, 14.65], [-3.26, 7.71, 15.24], [-1.13, 5.45, 15.21], [-0.22, 8.49, 15.26], [1.03, 3.22, 15.28], [1.92, 6.24, 15.23], [2.8, 9.25, 15.24], [3.21, 0.98, 15.29], [4.07, 4.02, 15.26], [4.96, 7.0, 15.23], [0.18, 0.21, 15.28], [6.23, 1.76, 15.25], [7.11, 4.73, 15.19], [-2.01, 2.45, 15.22], [-3.28, 7.7, 17.14], [-1.12, 5.45, 17.09], [-0.26, 8.48, 17.13], [1.05, 3.22, 17.17], [1.93, 6.24, 17.11], [2.78, 9.25, 17.14], [3.21, 0.96, 17.18], [4.08, 4.0, 17.15], [4.95, 6.99, 17.14], [0.18, 0.21, 17.18], [6.24, 1.73, 17.14], [7.12, 4.72, 17.1], [-1.99, 2.46, 17.13], [-2.84, 5.96, 17.71], [-0.68, 3.71, 17.73], [0.18, 6.72, 17.64], [1.47, 1.46, 17.78], [2.34, 4.5, 17.73], [3.21, 7.5, 17.72], [-1.99, 8.96, 17.74], [4.5, 2.23, 17.74], [5.4, 5.24, 17.72], [-5.02, 8.22, 17.77], [1.04, 9.73, 17.72], [7.56, 2.96, 17.72], [9.72, 0.72, 17.77], [1.02, 3.13, 11.3]], "top_of_the_easiest_route_A": [[-1.66, 1.29, 22.55], [-3.59, 4.56, 22.59], [-5.46, 7.83, 22.55], [2.06, 1.28, 22.57], [0.18, 4.5, 22.49], [-1.71, 7.85, 22.47], [5.85, 1.31, 22.58], [3.94, 4.51, 22.59], [2.11, 7.81, 22.47], [3.28, 9.76, 0.37], [6.97, 3.29, 0.58], [5.11, 6.55, 0.4], [1.34, 0.04, 0.41], [-0.55, 3.27, 0.43], [-2.42, 6.64, 0.38], [5.09, 0.06, 0.42], [3.14, 3.25, 0.44], [0.19, 6.72, 22.59], [8.86, 2.17, 1.31], [6.99, 5.48, 1.27], [5.12, 8.71, 1.32], [1.3, 2.18, 1.35], [-0.53, 5.49, 1.17], [-2.42, 8.76, 1.32], [5.07, 2.21, 1.34], [3.2, 5.46, 1.18], [1.36, 8.71, 1.2], [-2.8, 5.92, 19.61], [-0.65, 3.71, 19.62], [0.18, 6.71, 19.48], [1.49, 1.47, 19.69], [2.35, 4.53, 19.62], [3.19, 7.51, 19.62], [-2.01, 8.93, 19.64], [4.49, 2.23, 19.63], [5.42, 5.24, 19.62], [-5.02, 8.21, 19.68], [0.99, 9.7, 19.61], [7.56, 2.94, 19.61], [9.72, 0.72, 19.68], [-3.3, 7.63, 20.3], [-1.04, 5.48, 20.21], [-0.27, 8.39, 20.2], [1.12, 3.25, 20.29], [1.86, 6.28, 20.2], [2.72, 9.28, 20.29], [3.26, 0.92, 20.27], [4.09, 4.0, 20.19], [4.89, 6.96, 20.27], [0.18, 0.21, 20.4], [6.23, 1.71, 20.18], [7.14, 4.7, 20.18], [-1.97, 2.52, 20.27], [1.34, 0.04, 2.79], [-0.54, 3.27, 2.78], [-2.42, 6.58, 2.75], [5.09, 0.05, 2.77], [3.2, 3.26, 2.8], [1.35, 6.56, 2.72], [8.86, 0.03, 2.75], [6.97, 3.27, 2.85], [5.1, 6.56, 2.76], [5.09, 8.74, 3.58], [8.87, 2.17, 3.58], [6.96, 5.48, 3.51], [-2.42, 8.74, 3.58], [1.32, 2.18, 3.64], [-0.51, 5.48, 3.43], [1.34, 8.72, 3.47], [5.07, 2.18, 3.64], [3.2, 5.47, 3.44], [-0.54, 1.11, 4.44], [-2.41, 4.38, 4.19], [-4.31, 7.65, 4.31], [3.19, 1.11, 4.47], [1.34, 4.38, 4.3], [-0.54, 7.64, 4.29], [6.99, 1.1, 4.37], [5.07, 4.39, 4.29], [3.2, 7.63, 4.3], [-2.44, 8.74, 5.87], [1.33, 2.15, 5.94], [-0.51, 5.49, 5.72], [1.34, 8.72, 5.78], [5.08, 2.17, 5.9], [3.2, 5.47, 5.73], [5.06, 8.78, 5.88], [8.88, 2.16, 5.84], [6.94, 5.5, 5.76], [-4.34, 7.68, 6.62], [-0.58, 1.12, 6.95], [-2.42, 4.43, 6.44], [-0.52, 7.64, 6.6], [3.17, 1.06, 6.92], [1.36, 4.42, 6.62], [3.17, 7.61, 6.6], [7.06, 1.1, 6.79], [5.06, 4.4, 6.63], [-4.35, 9.7, 7.63], [-0.56, 3.38, 7.14], [-2.45, 6.56, 7.14], [-0.52, 9.78, 7.28], [3.18, 3.28, 7.33], [1.3, 6.56, 7.38], [3.2, 9.61, 7.57], [7.02, 3.33, 7.08], [5.06, 6.58, 7.14], [-0.7, 7.35, 8.87], [2.88, 0.66, 10.57], [1.25, 4.48, 8.83], [3.19, 7.23, 8.85], [6.94, 0.51, 9.0], [5.25, 3.69, 8.77], [-4.52, 7.33, 8.88], [-0.79, 0.7, 9.22], [-2.38, 4.11, 8.73], [-2.57, 6.22, 9.34], [-4.81, 9.29, 10.17], [-0.46, 3.06, 9.33], [1.38, 6.39, 10.07], [-0.98, 9.6, 9.45], [3.55, 2.39, 9.43], [5.02, 5.83, 9.23], [2.9, 9.07, 10.14], [7.19, 2.72, 9.23], [-2.89, 8.06, 10.48], [1.45, 2.74, 10.43], [-0.76, 5.26, 10.3], [0.59, 8.47, 10.53], [5.53, 1.78, 10.38], [3.61, 4.43, 10.36], [4.91, 7.65, 10.5], [9.01, 2.16, 10.35], [7.0, 4.88, 10.17], [-3.11, 7.74, 12.26], [-1.04, 5.37, 12.12], [-0.09, 8.48, 12.23], [1.14, 3.11, 12.18], [1.9, 6.22, 12.2], [2.77, 9.26, 12.24], [3.17, 0.91, 12.35], [3.98, 4.11, 12.15], [4.95, 7.11, 12.22], [0.23, 0.2, 12.25], [6.06, 1.75, 12.15], [7.06, 4.77, 12.04], [9.2, 2.39, 12.13], [-2.8, 5.93, 12.65], [-0.67, 3.6, 12.66], [0.23, 6.68, 12.76], [1.45, 1.38, 12.91], [2.28, 4.53, 12.81], [3.15, 7.51, 12.75], [-1.84, 8.98, 12.86], [4.38, 2.3, 12.79], [5.34, 5.32, 12.69], [-4.93, 8.28, 12.78], [1.1, 9.81, 12.82], [7.45, 2.98, 12.65], [9.76, 0.63, 12.73], [-2.84, 5.94, 14.58], [-0.68, 3.67, 14.58], [0.16, 6.71, 14.66], [1.48, 1.46, 14.76], [2.32, 4.47, 14.69], [3.21, 7.48, 14.67], [-1.95, 8.98, 14.72], [4.48, 2.26, 14.67], [5.38, 5.24, 14.6], [-4.98, 8.21, 14.68], [1.05, 9.77, 14.69], [7.53, 2.97, 14.57], [9.74, 0.71, 14.65], [-3.26, 7.69, 15.24], [-1.12, 5.43, 15.19], [-0.22, 8.48, 15.26], [1.04, 3.21, 15.28], [1.92, 6.23, 15.23], [2.8, 9.24, 15.24], [3.22, 0.96, 15.3], [4.07, 4.01, 15.26], [4.96, 6.99, 15.24], [0.18, 0.19, 15.29], [6.23, 1.75, 15.25], [7.11, 4.72, 15.2], [-2.0, 2.45, 15.2], [-3.28, 7.7, 17.14], [-1.12, 5.44, 17.08], [-0.25, 8.48, 17.13], [1.05, 3.22, 17.17], [1.93, 6.23, 17.11], [2.78, 9.24, 17.14], [3.21, 0.96, 17.18], [4.08, 3.99, 17.15], [4.95, 6.98, 17.14], [0.18, 0.2, 17.18], [6.24, 1.73, 17.14], [7.12, 4.71, 17.11], [-1.99, 2.46, 17.12], [-2.83, 5.95, 17.71], [-0.68, 3.71, 17.73], [0.18, 6.71, 17.63], [1.48, 1.46, 17.78], [2.34, 4.5, 17.73], [3.21, 7.49, 17.72], [-1.99, 8.95, 17.74], [4.5, 2.23, 17.74], [5.4, 5.24, 17.72], [-5.02, 8.22, 17.77], [1.04, 9.72, 17.72], [7.56, 2.96, 17.72], [9.72, 0.71, 17.77], [1.29, 0.71, 9.4]]}, "notes_on_the_results": {"doubts": ["For H as an interstitial, at the interface: its lowest form also has Si of the clean cell over 0.7 Å from any site, as when the guest pushes an atom aside or takes its place, or the other material flexes. Its routes don't pass that form, so its barriers assume equilibrium between the forms, and leaving it may take more."]}, "run_times": ["search for forms and paths on the learned potential PET-MAD, 2 runs (213 atoms): 155 to 16,997 s each on 16 vCPUs (AMD EPYC).", "r²SCAN relaxations of forms, paths and saddles in the DFT code, 22 runs (213 atoms): 18 to 178 s each on one H100.", "force constants on the learned potential PET-MAD, from which DFT's optimiser starts, 15 runs (213 atoms): 86 to 360 s each on 8 vCPUs (AMD EPYC, Intel Xeon).", "search for forms and paths on the learned potential PET-MAD, 19 runs (97 to 213 atoms): 3 to 548 s each on 8 vCPUs (AMD EPYC, Intel Xeon).", "r²SCAN single point, with a search for lower electronic states, in the DFT code, 12 runs (213 atoms): 58 to 106 s each on one H100.", "PBEsol stresses of the perfect crystal, for its lattice, in the DFT code (3 atoms): 6 s on 16 vCPUs (AMD EPYC).", "PBEsol single point, with a search for lower electronic states, in the DFT code, 3 runs (213 atoms): 24 to 33 s each on one H100.", "RPBE stresses of the perfect crystal, for its lattice, in the DFT code (3 atoms): 6 s on 16 vCPUs (AMD EPYC).", "RPBE single point, with a search for lower electronic states, in the DFT code, 3 runs (213 atoms): 29 to 33 s each on one H100.", "r²SCAN single point, with a search for lower electronic states, in the DFT code (212 atoms): 70 s on one H200.", "PBEsol single point, with a search for lower electronic states, in the DFT code (212 atoms): 24 s on one H200.", "RPBE single point, with a search for lower electronic states, in the DFT code (212 atoms): 23 s on one H200.", "r²SCAN relaxations of forms, paths and saddles in the DFT code, 2 runs (97 atoms): 237 to 1,805 s each on 8 vCPUs (Intel Xeon).", "r²SCAN single point, with a search for lower electronic states, in the DFT code, 3 runs (96 to 97 atoms): 340 to 692 s each on 8 vCPUs (AMD EPYC, Intel Xeon).", "PBEsol single point, with a search for lower electronic states, in the DFT code, 3 runs (96 to 97 atoms): 219 to 240 s each on 8 vCPUs (AMD EPYC, Intel Xeon).", "RPBE single point, with a search for lower electronic states, in the DFT code, 3 runs (96 to 97 atoms): 174 to 239 s each on 8 vCPUs (AMD EPYC, Intel Xeon)."]}